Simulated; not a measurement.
{"title": "Diffusion of P through RhSi, as an interstitial", "series": ["Light impurities in RhSi, between the sites", "P in silicides, between the sites"], "method": "Plane-wave PAW DFT in VASP 6.6.1, in a neutral periodic cell of the ideal crystal, of fixed size, with no spin–orbit coupling. The supercells have no spin, though PBEsol tested the guest's main structures for a moment. The learned potentials PET-OMat-S 1.0 and PET-MAD-S 1.6 proposed structures and shaped the optimiser's steps, and give none of the values. r²SCAN relaxed them with quicker settings: a coarse 2×2×2 k-mesh, a smearing of 0.2 eV, a cutoff of 400 eV, and softer PAW datasets, some with fewer semicore shells. Those also gave the guest's force constants, by central differences with the host held still. Its final energies are single points at 500 eV, with the recommended or harder datasets, on a 5×5×5 mesh in the coarse mesh's density (Harris's energy), extrapolated from a smearing of 0.1 eV to none. For those each structure was given any symmetry that it had within 0.1 Å, and stretched to those datasets' lattice, which was relaxed at 800 eV. r²SCAN+rVV10, PBEsol and RPBE gave single points at those structures on the coarse mesh, stretched to each one's own lattice (for r²SCAN+rVV10 only to first order, by the pressure), and take r²SCAN's correction for the mesh and its force constants. Each relaxed its own gases and elements.", "search": "Between them the potentials found 42 forms and tried 169 paths. r²SCAN's runs on those that could matter numbered 85 for single points, 15 for relaxations and 12 for searches for saddles. Each new saddle that converged was followed down to its ends. Twenty random cases were searched again, harder and from another seed but with the same potentials. They gave no path that was over 0.02 eV (1%) lower. The guest may push out a host atom that stays near, but the crystal has no other defect. In a real film, grain boundaries are often much faster than the lattice.", "definitions": "A migration barrier is the highest saddle of the lowest path found on which the guest can travel without end in those directions, over its lowest form. Directions are on the conventional cell's three axes. The diffusivity is a lone interstitial's, from harmonic transition-state theory for each hop found, summed over the crystal's network of them. It counts only the guest's own vibrations, and leaves out the host's, tunnelling, recrossing, expansion, melting and changes of phase. The theory fails where a barrier is under a few kT, and an error of 0.1 eV is 0.75 decades at 400 °C. The activation energy and D₀ are those of the tangent to ln D against 1/kT. The permeability is the interstitials' steady flux times a film's thickness, with 1 bar of each named gas on one side and no guest on the other. It assumes a dilute solution, surfaces in equilibrium with the gases, and that no compound of the guest forms, so under a reactive gas it's only a coefficient, to be scaled down to the guest's real activity. A relaxation volume is the defect's swelling of the crystal at a fixed shape: the rise in the cell's pressure times its volume, over the bulk modulus for an even scaling of the perfect crystal. A free crystal's can differ much where the crystal is anisotropic or its atoms shift under pressure, and a small one even in sign. The strain energy is roughly what the even swelling would release, and hasn't been taken off.", "known_errors": "We found no sound measurement for this sort of guest and host, so these values are unchecked. In tests, a still finer mesh moved barriers by up to 0.04 eV (3%) in eight cases, harder datasets at 600 eV by up to 0.01 eV (1%) in six, and a self-consistent density by as much in five. The fine mesh's own correction can be 0.2 eV (about 10%), so the path that the coarse one chose may not be quite the lowest. The cell's size wasn't tested. Relaxation volumes come from the coarse mesh, and were up to 12% off for five interstitials, and probably about 20% for copper's vacancy, though one doubtful test gave 50%. A hop that seemed to lie well under the highest had only one single point, which can miss its top.", "doubts": ["Some of these results are doubtful; see the notes after them."], "host": {"name": "RhSi", "structure": "MnP type", "space_group": "Pnma (62)", "r²SCAN lattice constants, Å": [5.548, 3.093, 6.38], "r²SCAN bulk modulus, under a uniform stretch with no relaxation, GPa": 228, "supercell": "96 sites, about 11 Å or more from their images", "formation energy, eV per atom": {"r²SCAN": -0.84, "r²SCAN+rVV10": -0.85, "PBEsol": -0.89, "RPBE": -0.8}, "r²SCAN mean Bader charges, e": {"Rh": -0.83, "Si": 0.83}}, "traps": "In r²SCAN, the Rh vacancy binds this guest by 2.34 eV. That vacancy isn't a plain one: with the guest a host atom takes another element's site. In r²SCAN, the Si vacancy binds this guest by 5.38 eV. With vacancies in equilibrium, r²SCAN has at most about 10^-17 of the guests as interstitials at 400 °C. So a measured diffusivity would be that much lower, unless the guest moves faster with vacancies, which wasn't calculated. Such traps lower the effective diffusivity, but not the steady permeation by interstitials.", "values": {"migration barrier along [0 1 0], eV": {"static": {"r²SCAN": 1.03, "r²SCAN+rVV10": 1.04, "PBEsol": 0.84, "RPBE": 0.84}, "with zero-point energies": {"r²SCAN": 1.02, "r²SCAN+rVV10": 1.03, "PBEsol": 0.83, "RPBE": 0.83}}, "migration barrier in all three dimensions, eV": {"static": {"r²SCAN": 1.34, "r²SCAN+rVV10": 1.38, "PBEsol": 1.22, "RPBE": 1.12}, "with zero-point energies": {"r²SCAN": 1.34, "r²SCAN+rVV10": 1.37, "PBEsol": 1.22, "RPBE": 1.11}}, "agreement": "r²SCAN, r²SCAN+rVV10, PBEsol and RPBE put the lowest static barrier from 0.84 to 1.04 eV, a spread of 19% of r²SCAN's value.", "diffusivity in the fastest direction": {"direction, in r²SCAN at 400 °C": "along [0 1 0]", "log₁₀ D, with D in m²/s": {"100 °C": {"r²SCAN": -21.1, "r²SCAN+rVV10": -21.3, "PBEsol": -18.5, "RPBE": -18.6}, "400 °C": {"r²SCAN": -15.1, "r²SCAN+rVV10": -15.2, "PBEsol": -13.6, "RPBE": -13.6}, "800 °C": {"r²SCAN": -12.3, "r²SCAN+rVV10": -12.4, "PBEsol": -11.3, "RPBE": -11.4}}, "activation energy at 400 °C, eV": {"r²SCAN": 1.0, "r²SCAN+rVV10": 1.01, "PBEsol": 0.8, "RPBE": 0.81}, "log₁₀ D₀ at 400 °C, with D₀ in m²/s": {"r²SCAN": -7.6, "r²SCAN+rVV10": -7.6, "PBEsol": -7.6, "RPBE": -7.6}}, "diffusivity in the slowest direction": {"direction, in r²SCAN at 400 °C": "along [1 0 0]", "log₁₀ D, with D in m²/s": {"100 °C": {"r²SCAN": -25.1, "r²SCAN+rVV10": -25.7, "PBEsol": -23.6, "RPBE": -22.2}, "400 °C": {"r²SCAN": -17.1, "r²SCAN+rVV10": -17.5, "PBEsol": -16.3, "RPBE": -15.5}, "800 °C": {"r²SCAN": -13.4, "r²SCAN+rVV10": -13.6, "PBEsol": -12.8, "RPBE": -12.4}}, "activation energy at 400 °C, eV": {"r²SCAN": 1.33, "r²SCAN+rVV10": 1.37, "PBEsol": 1.23, "RPBE": 1.12}, "log₁₀ D₀ at 400 °C, with D₀ in m²/s": {"r²SCAN": -7.2, "r²SCAN+rVV10": -7.2, "PBEsol": -7.1, "RPBE": -7.2}}, "log₁₀ of the permeability in the fastest direction, in atoms m⁻¹ s⁻¹": {"under P₂": {"100 °C": {"r²SCAN": -18.2, "r²SCAN+rVV10": -16.3, "PBEsol": -15.4, "RPBE": -19.9}, "400 °C": {"r²SCAN": -2.6, "r²SCAN+rVV10": -1.6, "PBEsol": -1.0, "RPBE": -3.5}, "800 °C": {"r²SCAN": 4.7, "r²SCAN+rVV10": 5.4, "PBEsol": 5.7, "RPBE": 4.1}}, "under PH₃ and H₂": {"100 °C": {"r²SCAN": -24.5, "r²SCAN+rVV10": -22.7, "PBEsol": -23.1, "RPBE": -24.1}, "400 °C": {"r²SCAN": -3.7, "r²SCAN+rVV10": -2.6, "PBEsol": -2.8, "RPBE": -3.4}, "800 °C": {"r²SCAN": 6.2, "r²SCAN+rVV10": 6.8, "PBEsol": 6.7, "RPBE": 6.3}}}}, "the lowest form, in r²SCAN": {"form": "The guest is on a site of Si, 0.08 Å from its centre. An atom of Si (3.4 Å from the guest) lies off the sites, or shares one.", "guest's nearest atoms' distances, Å": {"Rh": [2.34, 2.34, 2.39, 2.45, 2.66, 2.66], "Si": [2.64, 2.64]}, "guest's Bader charge, e": -0.1, "guest's Bader volume, Å³": 13.5, "quanta of the guest's vibrations, meV": [32, 40, 45], "relaxation volume, Å³": 14.8, "strain energy of the fixed cell, eV": 0.12, "atoms around the guest (x y z from it, Å)": "Rh 0.91 1.57 -1.47; Rh 0.91 -1.57 -1.47; Rh -1.79 0.00 1.59; Rh 0.93 0.00 2.26; Si 1.97 1.58 0.78; Si 1.97 -1.58 0.78; Rh -1.84 1.68 -0.92; Rh -1.84 -1.68 -0.92; Si -0.05 3.16 0.04; Si -0.05 -3.16 0.04; Si -3.37 0.00 -0.29"}, "the highest saddle for travel along [0 1 0], in r²SCAN": {"on a hop in which": "the guest moves 1.38 Å", "form": "The guest lies 1.18 Å from the nearest site, which is one of Si. Site with no atom of its own within 0.7 Å: Si (1.2 Å from the guest). An atom of Si (2.4 Å from the guest) lies off the sites, or shares one.", "guest's nearest atoms' distances, Å": {"Rh": [2.29, 2.3, 2.38, 2.48, 2.84, 2.89], "Si": [2.33, 2.41, 2.42, 2.89]}, "guest's Bader charge, e": -0.5, "guest's Bader volume, Å³": 13.6, "quanta of the guest's vibrations across the path, meV": [43, 47], "relaxation volume, Å³": 16.1, "strain energy of the fixed cell, eV": 0.14, "atoms around the guest (x y z from it, Å)": "Rh -1.04 -1.08 -1.74; Rh 1.76 -0.97 -1.12; Si -2.26 0.53 -0.26; Rh 1.72 0.58 1.54; Si -0.01 2.36 0.51; Si 0.11 -1.09 2.16; Rh -1.05 0.84 2.08; Rh -1.02 2.03 -1.71; Si 0.75 0.53 -2.74; Rh 1.76 2.02 -1.09; Si -2.02 -2.60 -0.12"}, "the highest saddle for travel in all three dimensions, in r²SCAN": {"on a hop in which": "an atom of Si moves 1.47 Å", "form": "The guest lies 1.62 Å from the nearest site, which is one of Si. Site with no atom of its own within 0.7 Å: Si (1.6 Å from the guest). An atom of Si (2.4 Å from the guest) lies off the sites, or shares one.", "guest's nearest atoms' distances, Å": {"Si": [2.23, 2.36, 2.37, 2.66], "Rh": [2.36, 2.38, 2.38, 2.43, 2.44, 2.48]}, "guest's Bader charge, e": -0.69, "guest's Bader volume, Å³": 12.4, "quanta of the guest's vibrations, meV": [34, 42, 54], "relaxation volume, Å³": 15.5, "strain energy of the fixed cell, eV": 0.13, "atoms around the guest (x y z from it, Å)": "Si -0.09 -2.00 0.99; Si -2.36 -0.13 -0.02; Rh -1.08 1.44 -1.53; Si -0.05 2.33 0.42; Rh 1.68 -0.09 1.68; Rh 1.67 1.41 -0.93; Rh -1.08 -1.66 -1.41; Rh -1.07 -0.06 2.19; Rh 1.64 -1.64 -0.86; Si 0.71 -0.15 -2.56"}, "path": {"about": "These hops can be repeated without end, with any steps between forms that differ by under 0.35 Å, which are taken to have no barrier and aren't listed. Energies here are r²SCAN's with the quicker settings, which can be 0.1 eV or more off, over form A, which is the lowest. A form with no energy wasn't fully relaxed in DFT, and its shape may be a learned potential's. A is in none of these hops, so the barrier includes their forms' height over it, and reaching them from A may cost more.", "forms": {"A": {"energy, eV": 0.0, "form": "The guest is on a site of Si, 0.08 Å from its centre. An atom of Si (3.4 Å from the guest) lies off the sites, or shares one.", "guest's nearest atoms' distances, Å": {"Rh": [2.34, 2.34, 2.39, 2.45, 2.66, 2.66], "Si": [2.64, 2.64]}}, "B": {"energy, eV": 0.28, "form": "The guest is on a site of Si, 0.37 Å from its centre. An atom of Si (2.2 Å from the guest) lies off the sites, or shares one.", "guest's nearest atoms' distances, Å": {"Si": [2.23, 2.62], "Rh": [2.23, 2.31, 2.37, 2.59, 2.6, 2.68]}}, "C": {"energy, eV": null, "form": "The guest lies 0.78 Å from the nearest site, which is one of Si. Site with no atom of its own within 0.7 Å: Si (0.8 Å from the guest). An atom of Si (2.2 Å from the guest) lies off the sites, or shares one.", "guest's nearest atoms' distances, Å": {"Rh": [2.21, 2.25, 2.32, 2.37, 2.67], "Si": [2.22]}}, "D": {"energy, eV": 0.3, "form": "The guest is on a site of Si, 0.62 Å from its centre. An atom of Si (2.2 Å from the guest) lies off the sites, or shares one.", "guest's nearest atoms' distances, Å": {"Rh": [2.22, 2.24, 2.35, 2.38, 2.56], "Si": [2.23]}}, "E": {"energy, eV": 0.74, "form": "The guest lies 1.57 Å from the nearest site, which is one of Si. Site with no atom of its own within 0.7 Å: Si (1.6 Å from the guest). An atom of Si (2.6 Å from the guest) lies off the sites, or shares one.", "guest's nearest atoms' distances, Å": {"Rh": [2.15, 2.19, 2.35, 2.38, 2.54], "Si": [2.53, 2.55, 2.65]}}, "F": {"energy, eV": 0.78, "form": "The guest lies 1.99 Å from the nearest site, which is one of Si.", "guest's nearest atoms' distances, Å": {"Rh": [2.23, 2.23, 2.34, 2.36, 2.36], "Si": [2.25, 2.34, 2.34, 2.7]}}, "G": {"energy, eV": 0.97, "form": "The guest lies 1.75 Å from the nearest site, which is one of Si.", "guest's nearest atoms' distances, Å": {"Si": [2.27, 2.28, 2.34, 2.48], "Rh": [2.31, 2.32, 2.35, 2.43, 2.52, 2.66]}}, "H": {"energy, eV": 0.99, "form": "The guest lies 1.44 Å from the nearest site, which is one of Si. Site with no atom of its own within 0.7 Å: Si (1.4 Å from the guest). An atom of Si (2.6 Å from the guest) lies off the sites, or shares one.", "guest's nearest atoms' distances, Å": {"Rh": [2.3, 2.32, 2.41, 2.52, 2.53, 2.67], "Si": [2.32, 2.35, 2.62, 2.72]}}, "I": {"energy, eV": 0.3, "form": "The guest is on a site of Si, 0.23 Å from its centre. An atom of Si (2.4 Å from the guest) lies off the sites, or shares one.", "guest's nearest atoms' distances, Å": {"Rh": [2.34, 2.37, 2.47, 2.47, 2.8, 2.8], "Si": [2.38, 2.57, 2.57]}}}, "hops": [{"from": "B", "to": "C", "top, eV": null, "note": "No saddle was shown to join these forms. The path is a learned potential's or a straight one, which DFT checked only by single points."}, {"from": "D", "to": "E", "in which": "the guest moves 1.1 Å", "top, eV": 0.77}, {"from": "E", "to": "F", "in which": "an atom of Si moves 1.34 Å", "top, eV": 0.99}, {"from": "F", "to": "G", "in which": "an atom of Si moves 0.52 Å and the guest moves 0.52 Å", "top, eV": 0.97}, {"from": "G", "to": "H", "in which": "an atom of Si moves 0.97 Å", "top, eV": 1.03}, {"from": "H", "to": "I", "in which": "the guest moves 1.38 Å", "top, eV": 1.04}, {"from": "I", "to": "H", "in which": "the guest moves 1.38 Å", "top, eV": 1.04}, {"from": "H", "to": "G", "in which": "an atom of Si moves 0.97 Å", "top, eV": 1.03}, {"from": "G", "to": "F", "in which": "an atom of Si moves 0.52 Å and the guest moves 0.52 Å", "top, eV": 0.97}, {"from": "F", "to": "E", "in which": "an atom of Si moves 1.34 Å", "top, eV": 0.99}, {"from": "E", "to": "D", "in which": "the guest moves 1.1 Å", "top, eV": 0.77}, {"from": "C", "to": "B", "top, eV": null, "note": "No saddle was shown to join these forms. The path is a learned potential's or a straight one, which DFT checked only by single points."}]}, "notes_on_the_results": {"doubts": ["In the lowest interstitial at least one of the host's atoms has left its own site, which may take a high barrier. The values assume that such an atom stays near, though it may go off altogether and leave the guest with a vacancy. By the quicker settings, the guest in the undisturbed crystal lies about 0.8 eV higher, and would have a higher solution energy, a stronger binding to vacancies and perhaps a lower barrier, by up to that much.", "At a limiting saddle it's mostly the host's atoms that move, so its prefactor assumes a quantum of 20 meV for them.", "The barrier of a further direction rests on a hop that DFT checked only by single points, as no descent from a saddle confirmed it. Without that hop the quicker settings give 1.52 eV, in place of 1.34."]}, "run_times": ["a perfect crystal, relaxed in r²SCAN in VASP, 4 runs (1 to 8 atoms): 74 to 798 s each on 32 vCPUs (AMD EPYC, Intel Xeon).", "a perfect crystal, relaxed in PBEsol in VASP, 3 runs (1 to 8 atoms): 35 to 871 s each on 32 vCPUs (AMD EPYC).", "a perfect crystal, relaxed in RPBE in VASP, 3 runs (1 to 8 atoms): 33 to 581 s each on 32 vCPUs (AMD EPYC, Intel Xeon).", "a perfect crystal, relaxed in r²SCAN+rVV10 in VASP, 3 runs (1 to 8 atoms): 77 to 952 s each on 32 vCPUs (AMD EPYC).", "a reference gas, relaxed in r²SCAN in VASP, with its vibrations, 3 runs (2 to 4 atoms): 186 to 377 s each on 16 vCPUs (AMD EPYC).", "a reference gas, relaxed in PBEsol in VASP, with its vibrations, 3 runs (2 to 4 atoms): 65 to 195 s each on 16 vCPUs (AMD EPYC, Intel Xeon).", "a reference gas, relaxed in RPBE in VASP, with its vibrations, 3 runs (2 to 4 atoms): 90 to 153 s each on 16 vCPUs (AMD EPYC).", "a reference gas, relaxed in r²SCAN+rVV10 in VASP, with its vibrations, 3 runs (2 to 4 atoms): 446 to 859 s each on 16 vCPUs (AMD EPYC).", "single points in r²SCAN and r²SCAN+rVV10 in VASP, with Bader charges by critic2, and r²SCAN's levels on the fine mesh, 10 runs (96 to 97 atoms): 2,313 to 6,891 s each on 32 vCPUs (AMD EPYC, Intel Xeon).", "a PBEsol single point in VASP, on the coarse mesh, 10 runs (96 to 97 atoms): 352 to 657 s each on 16 vCPUs (AMD EPYC, Intel Xeon).", "a RPBE single point in VASP, on the coarse mesh, 10 runs (96 to 97 atoms): 525 to 799 s each on 16 vCPUs (AMD EPYC, Intel Xeon).", "a search for forms and paths with the learned potential PET-OMat-S 1.0, which only proposes structures (97 atoms): 666 s on 8 vCPUs (Intel Xeon).", "a search for forms and paths with the learned potential PET-MAD-S 1.6, which only proposes structures (97 atoms): 1,008 s on 8 vCPUs (Intel Xeon).", "the choice of the next runs, with any further paths from the learned potential PET-OMat-S 1.0, 16 runs: 2 to 152 s each on 4 vCPUs (AMD EPYC, Intel Xeon).", "a r²SCAN single point in VASP, to screen a proposed structure, 85 runs (97 atoms): 255 to 919 s each on 16 vCPUs (AMD EPYC, Intel Xeon).", "a r²SCAN relaxation in VASP, with the guest's force constants, 15 runs (97 atoms): 911 to 1,874 s each on 32 vCPUs (AMD EPYC, Intel Xeon).", "a r²SCAN search for a saddle in VASP, with the guest's force constants and a descent to its ends, 12 runs (97 atoms): 1,888 to 6,658 s each on 32 vCPUs (AMD EPYC, Intel Xeon).", "PBEsol single points in VASP, with and without spin, 2 runs (97 atoms): 1,247 to 1,577 s each on 16 vCPUs (AMD EPYC, Intel Xeon)."]}